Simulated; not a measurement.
{"material": "I4/mcm Mo₅Si₃(100) on R-3c IrF₃(10-11)", "family": "metals on semiconductors and insulators", "design": {"substrate": "IrF3", "film": "Mo5Si3", "fit": 1}, "method": "One abrupt interface between two stoichiometric slabs in vacuum, at 0 K, with the film strained to the substrate. Indices are on the axes of each space group's standard setting. Each crystal was relaxed beforehand in r²SCAN+rVV10 in VASP. The learned potential PET-MAD ranked its faces and endings, and with D3 chose the arrangement, and but for magnetic metals and some other magnets set the film's thinning and inner displacements and each slab's far face, which DFT holds as they are. r²SCAN+rVV10 in our DFT code (PAW, 480 eV, dipole correction) relaxed up to 6 Å on each side of the interface, and the same atoms of each slab alone, for up to three pairs of endings. The values are those of the pair with the highest work of separation less the cost of its two cuts, which is the potential's less what the bare slabs gain in DFT. That pair's bare substrate is then looked up in a table, made once beforehand, of the slabs that this library's calculations relaxed for the same cut of that face. The lowest in the same cell and on the same k-mesh is taken, unless one on another mesh, or in a smaller cell that tiles this one, is clearly lower. Any with more paired anions is passed over. The table's slab is run as it stands, in this cell and on this k-mesh, and here it's 0.49 J/m² lower than the search's own. So the work of separation, the substrate's bare levels and the dipole are that slab's. The bare film is the search's own, and may not be its lowest. The field that carries the joined cell's band edges to the interface is still fitted with the search's own slab. Band edges are those of the unstrained bulk crystals in HSE06, plus any spin–orbit shift, lined up by the atoms' potentials in each slab's middle, and followed to the interface along any field there. The spin–orbit shifts of IrF₃ are from r²SCAN in VASP.", "check_against_measurements": {"summary": "The barriers were compared with published measurements on 249 pairs, whatever face was measured and with a pair's two barriers related by its measured gap, and were 0.45 eV off for electrons and 0.53 for holes (root mean square), with the largest misses on wide gaps. Their differences between two substrates under one metal beat predicting none, though for electrons only narrowly without the gaps of over 5 eV, but those between two metals on one substrate didn't: they were 0.44 eV off against 0.38, though 70% of those measured at 0.2 eV or more had the right sign. The works were compared with those of 62 pairs, mostly from liquid drops on ceramics or glass and then raised by 28% (the median by which the solid metals' calculated surface energies exceed their liquids' measured surface tensions), and were 0.76 J/m² too high on average, most of all on nitrides, SiC and diamond, and their differences were worse than predicting none (1.04 against 0.54 J/m²). The dipole is unchecked. Where two metals' barriers were calculated to differ by 0.65 eV or more, the measured difference was typically a third of that, so a ranking of metals is the calculation's, and may not hold in real contacts. The 25 electron barriers that were calculated at 0.6 eV or less, with 1.5 eV or more for holes, were 0.5 eV too low on average. About a fifth of the library was added after this comparison: most of its magnets, ordered alloys and semimetals, every crystal of over 24 atoms, and those with Pr, Nd or a noble gas. Eleven electron barriers with those metals, seven of them Cr's, were then 0.77 eV off, or 0.43 without Cr on BN, which was 2.2 eV too low. Three more were stopped unfinished.", "properties": {"electron barrier": {"bar": "missed, with an error in a change of substrate of 0.63 eV, against a bar of 0.40 and 1.31 for predicting no change", "least_change_taken_as_resolved": "0.65 eV"}, "hole barrier": {"bar": "missed, with an error in a change of substrate of 0.80 eV, against a bar of 0.40 and 1.71 for predicting no change", "least_change_taken_as_resolved": "0.8 eV"}}, "failed": {"a barrier's change between two metals on one substrate": "an error of 0.44 eV, against a bar of 0.40 and 0.38 for predicting no change", "work of separation": "an error in a change of 1.04 J/m², against a bar of 0.45 and 0.54 for predicting no change"}}, "known_limit": "Against measurements of liquid metals on crystals with a gap, this method's works of separation did worse than predicting no change. They are those of ideal, clean faces, and can be many times the measured ones, above all on diamond, SiC and nitrides. Our DFT code often warns that a k-mesh, which is shifted off Γ, lacks the crystal's symmetry. For 107 bulk crystals with that warning, the HSE06 gaps were within 0.1 eV of VASP's. Its effect on the slabs is untested.", "warnings": ["Nothing tests how far the two crystals would react in time, or whether this interface could be grown. Other faces, endings or oxygen contents can give very different values."], "caution": "Some of these results are doubtful; see the notes after them.", "substrate": {"formula": "IrF3", "space_group": "R-3c", "lattice_lengths_A": [4.888, 4.888, 13.604], "face": "(10-11)", "cells_in_the_ending": 2, "outer_planes_before_relaxing": "IrF₂, F₂ at 1.0 Å, Ir₂F₂ at 1.9 Å, F₂ at 2.3 Å", "on_the_relaxed_bare_face": "each element's outermost atom lies at a depth of 0.0 Å for F and 1.2 Å for Ir", "hse06_gap_eV": 3.23, "r2scan_rvv10_gap_without_spin_orbit_coupling_eV": 1.74, "spin_orbit_coupling_included": true, "bare_ionisation_energy_eV": 8.14, "bare_electron_affinity_eV": 4.91}, "film": {"formula": "Mo5Si3", "space_group": "I4/mcm", "lattice_lengths_A": [9.634, 9.634, 4.892], "face": "(100)", "cells_in_the_ending": 1, "outer_planes_before_relaxing": "Mo₂, Mo₂Si₂ at 0.7 Å, Mo₂ at 1.5 Å, Si₂ at 2.4 Å", "on_the_relaxed_bare_face": "each element's outermost atom lies at a depth of 0.0 Å for Mo and 0.2 Å for Si", "note": "The lattice lengths are the unstrained crystal's, and the bare levels the strained film's.", "bare_work_function_eV": 4.31}, "fit": "1 cell of Mo₅Si₃(100) on 2 of IrF₃(10-11), with [001] along [1-210], in 46.4 Å² and 120 atoms; the film is strained by −0.1% and −1.4% in the plane and +0.7% along its normal", "values": {"electron_barrier_eV": 1.94, "hole_barrier_eV": 1.29, "work_of_separation_J_per_m2": 3.28, "shortest_distance_across_A": 1.98, "interface_dipole_eV": -2.54}, "standard_errors": {}, "definitions": {"electron_barrier_eV": "The substrate's conduction edge less the Fermi level.", "hole_barrier_eV": "The Fermi level less the substrate's valence edge.", "work_of_separation_J_per_m2": "The energy to part the interface into two relaxed slabs, with the film still strained.", "shortest_distance_across_A": "The shortest distance between an atom of the substrate and one of the film.", "interface_dipole_eV": "How far joining raises the film's levels against the substrate's, from where a common vacuum level puts them."}, "search": ["the learned potential PET-MAD, with D3's dispersion, relaxed 30 placings of 3 pairs of endings, and has a work of separation of 3.77 J/m² for this one, against its own bare slabs", "IrF₃(10-11) is made neutral by a partly filled outer plane, and ends, before relaxing and in 2 cells of its face, in IrF₂, F₂ at 1.0 Å, Ir₂F₂ at 1.9 Å, F₂ at 2.3 Å", "Mo₅Si₃ ends, before relaxing and in one cell of its face, in Mo₂, Mo₂Si₂ at 0.7 Å, Mo₂ at 1.5 Å, Si₂ at 2.4 Å"], "other_endings": ["with Mo₅Si₃ ending in Mo₂, Si₂ at 1.0 Å, Mo₂ at 1.9 Å, Mo₂Si₂ at 2.7 Å, the search's own cells rank 0.16 J/m² behind in the same DFT, and that pair was taken no further", "with Mo₅Si₃ ending in Si₂, Mo₂ at 0.5 Å, Mo₂ at 1.0 Å, Si₂ at 1.6 Å, the search's own cells rank 0.20 J/m² behind in the same DFT, and that pair was taken no further"], "bonding": "shortest distance across 1.98 Å (Si–F, the film's atom first); contacts within 1.17 times their covalent radii and 0.7 Å of both atoms' shortest: Mo–F 8.6 per nm² at 1.99–2.37 Å, Mo–Ir 6.5 per nm² at 2.52–2.58 Å", "structure": {"cell_A": [[4.888, 0.0, 0.0], [0.0, 9.498, 0.0], [0.0, 0.0, 48.0]], "symbols": "Ir F F F F F F Ir Ir F F F F F F Ir Ir F F F F F F Ir Ir F F F F F F Ir Ir F F F F F F Ir Ir F F F F F F Ir Ir F F F F F F Ir Ir F F F F F F Ir Ir F F F F F F Ir Si Si Mo Mo Mo Mo Si Si Mo Mo Mo Mo Si Si Mo Mo Si Si Mo Mo Mo Mo Si Si Mo Mo Mo Mo Si Si Mo Mo Si Si Mo Mo Mo Mo Si Si Mo Mo Mo Mo Si Si Mo Mo", "substrate_atoms": 72, "positions_from_the_learned_potential_A": [[0.39, 2.33, 8.59], [1.5, 0.59, 8.34], [3.88, 5.1, 8.21], [1.58, 3.02, 7.34], [3.3, 7.98, 8.81], [4.07, 1.02, 9.54], [1.37, 5.31, 9.21], [4.78, 4.27, 9.6], [2.49, 9.3, 9.88], [3.02, 3.44, 10.15], [0.91, 8.11, 10.19], [1.55, 1.19, 11.03], [4.14, 5.95, 10.87], [0.72, 3.77, 11.41], [3.31, 8.57, 11.55], [2.38, 2.75, 11.91], [0.04, 7.45, 11.89], [4.06, 1.67, 12.24], [1.69, 6.35, 12.2], [3.28, 4.25, 12.89], [0.88, 8.96, 12.94], [1.65, 2.07, 13.63], [4.1, 6.82, 13.63], [2.44, 5.72, 13.93], [4.89, 0.98, 13.93], [0.79, 4.63, 14.22], [3.23, 9.38, 14.22], [4.02, 2.48, 14.94], [1.58, 7.23, 14.94], [3.23, 5.07, 15.66], [0.79, 0.33, 15.66], [4.89, 3.98, 15.95], [2.44, 8.73, 15.95], [1.65, 2.88, 16.25], [4.1, 7.63, 16.25], [0.87, 5.48, 16.96], [3.31, 0.73, 16.96], [4.1, 3.33, 17.68], [1.65, 8.08, 17.68], [4.89, 6.98, 17.97], [2.44, 2.23, 17.97], [3.23, 5.89, 18.27], [0.79, 1.14, 18.27], [1.58, 3.74, 18.98], [4.02, 8.48, 18.98], [0.79, 6.33, 19.7], [3.23, 1.58, 19.7], [2.44, 5.24, 19.99], [4.89, 0.49, 19.99], [4.1, 4.14, 20.29], [1.65, 8.89, 20.29], [3.31, 6.74, 21.0], [0.86, 1.98, 21.03], [1.66, 4.58, 21.72], [4.08, 9.33, 21.71], [2.43, 8.23, 22.02], [0.0, 3.5, 22.03], [0.82, 7.06, 22.35], [3.25, 2.38, 22.34], [4.01, 5.02, 23.03], [1.58, 0.22, 23.05], [3.19, 7.63, 23.76], [0.84, 2.83, 23.75], [4.82, 6.52, 24.07], [2.51, 1.66, 24.05], [1.55, 5.36, 24.4], [4.06, 0.61, 24.52], [0.76, 7.94, 25.23], [3.41, 3.14, 25.06], [3.75, 6.21, 25.77], [1.75, 0.84, 25.75], [1.04, 4.45, 26.22], [3.36, 9.17, 40.66], [0.92, 2.75, 40.65], [3.37, 6.77, 39.94], [0.92, 5.15, 39.94], [0.92, 0.51, 39.53], [3.36, 1.92, 39.53], [0.93, 7.55, 39.14], [3.37, 4.38, 39.14], [0.92, 3.35, 38.16], [3.37, 8.58, 38.17], [4.59, 5.96, 37.44], [2.14, 5.96, 37.44], [4.59, 1.21, 37.42], [2.14, 1.21, 37.42], [0.92, 8.56, 36.7], [3.37, 3.36, 36.7], [0.92, 4.36, 35.81], [3.37, 7.56, 35.81], [0.92, 1.92, 35.28], [3.37, 0.5, 35.28], [3.36, 5.25, 34.77], [0.92, 6.67, 34.78], [3.36, 2.83, 34.22], [0.92, 9.09, 34.22], [3.37, 8.09, 33.35], [0.92, 3.83, 33.35], [2.14, 1.21, 32.6], [4.59, 1.21, 32.6], [2.14, 5.96, 32.6], [4.59, 5.96, 32.6], [3.37, 3.84, 31.87], [0.92, 8.09, 31.86], [3.36, 9.12, 30.96], [0.92, 2.81, 31.01], [3.38, 6.7, 30.47], [0.93, 5.22, 30.45], [0.92, 0.54, 29.9], [3.36, 1.92, 29.9], [0.89, 7.57, 29.44], [3.38, 4.38, 29.43], [0.92, 3.28, 28.53], [3.33, 8.59, 28.47], [4.51, 6.02, 27.81], [2.14, 5.99, 27.88], [4.53, 1.19, 27.68], [2.13, 1.22, 27.61], [0.88, 8.52, 27.15], [3.39, 3.34, 27.11]], "relaxed_positions_A": [[0.39, 2.33, 8.59], [1.5, 0.59, 8.34], [3.88, 5.1, 8.21], [1.58, 3.02, 7.34], [3.3, 7.98, 8.81], [4.07, 1.02, 9.54], [1.37, 5.31, 9.21], [4.78, 4.27, 9.6], [2.49, 9.3, 9.88], [3.02, 3.44, 10.15], [0.91, 8.11, 10.19], [1.55, 1.19, 11.03], [4.14, 5.95, 10.87], [0.72, 3.77, 11.41], [3.31, 8.57, 11.55], [2.38, 2.75, 11.91], [0.04, 7.45, 11.89], [4.06, 1.67, 12.24], [1.69, 6.35, 12.2], [3.28, 4.25, 12.89], [0.88, 8.96, 12.94], [1.65, 2.07, 13.63], [4.1, 6.82, 13.63], [2.44, 5.72, 13.93], [4.89, 0.98, 13.93], [0.79, 4.63, 14.22], [3.23, 9.38, 14.22], [4.02, 2.48, 14.94], [1.58, 7.23, 14.94], [3.23, 5.07, 15.66], [0.79, 0.33, 15.66], [4.89, 3.98, 15.95], [2.44, 8.73, 15.95], [1.65, 2.88, 16.25], [4.1, 7.63, 16.25], [0.87, 5.48, 16.96], [3.31, 0.73, 16.96], [4.1, 3.33, 17.68], [1.65, 8.08, 17.68], [4.89, 6.98, 17.97], [2.44, 2.23, 17.97], [3.23, 5.89, 18.27], [0.79, 1.14, 18.27], [1.58, 3.74, 18.98], [4.02, 8.48, 18.98], [0.79, 6.33, 19.7], [3.23, 1.58, 19.7], [2.44, 5.24, 19.99], [4.89, 0.49, 19.99], [4.1, 4.14, 20.29], [1.65, 8.89, 20.29], [3.31, 6.74, 21.0], [0.86, 1.99, 21.02], [1.67, 4.57, 21.72], [4.08, 9.34, 21.72], [2.43, 8.24, 22.01], [0.0, 3.5, 22.03], [0.82, 7.05, 22.32], [3.23, 2.42, 22.34], [3.99, 5.03, 23.01], [1.58, 0.24, 23.02], [3.19, 7.64, 23.75], [0.84, 2.84, 23.74], [4.82, 6.53, 24.04], [2.52, 1.67, 24.04], [1.56, 5.39, 24.33], [4.09, 0.63, 24.51], [0.77, 7.99, 25.15], [3.39, 3.17, 25.08], [3.73, 6.28, 25.75], [1.77, 0.8, 25.72], [1.02, 4.52, 26.16], [3.39, 9.2, 40.65], [0.95, 2.77, 40.65], [3.4, 6.79, 39.93], [0.95, 5.18, 39.93], [0.95, 0.53, 39.52], [3.39, 1.94, 39.53], [0.95, 7.57, 39.14], [3.4, 4.4, 39.14], [0.95, 3.37, 38.16], [3.4, 8.6, 38.16], [4.62, 5.98, 37.43], [2.17, 5.99, 37.43], [4.61, 1.24, 37.41], [2.17, 1.24, 37.41], [0.95, 8.58, 36.69], [3.39, 3.39, 36.7], [0.95, 4.38, 35.8], [3.4, 7.59, 35.8], [0.95, 1.95, 35.27], [3.4, 0.52, 35.27], [3.39, 5.27, 34.77], [0.95, 6.7, 34.77], [3.39, 2.85, 34.21], [0.95, 9.12, 34.21], [3.39, 8.11, 33.35], [0.95, 3.85, 33.35], [2.17, 1.24, 32.6], [4.62, 1.24, 32.59], [2.17, 5.99, 32.59], [4.62, 5.98, 32.6], [3.39, 3.85, 31.87], [0.95, 8.12, 31.86], [3.39, 9.16, 30.95], [0.95, 2.83, 30.98], [3.4, 6.73, 30.47], [0.96, 5.26, 30.42], [0.94, 0.55, 29.89], [3.39, 1.97, 29.89], [0.92, 7.58, 29.4], [3.41, 4.41, 29.42], [0.95, 3.32, 28.45], [3.37, 8.57, 28.47], [4.57, 6.01, 27.78], [2.17, 6.0, 27.83], [4.56, 1.18, 27.68], [2.17, 1.2, 27.62], [0.93, 8.53, 27.06], [3.4, 3.35, 27.14]], "largest_force_eV_per_A": 0.05}, "notes_on_the_results": {"warnings": ["The slab of IrF₃ carries a field, by which its levels are put 0.22 eV lower at the interface than in its middle. The values are less sure for that.", "Alone, the slab of IrF₃ has states deep in its gap, as a face that isn't fully reconstructed does. Its bare levels, the dipole and the work may therefore be far from a real surface's, and so may the line-up where the crystals hardly bond.", "The joined cell has rearranged, moving an atom of Ir in IrF₃ by 1.5 Å, and another search could end elsewhere.", "The crystals have begun to react or mix, and the values include that. These atoms have lost at least half of their shortest bonds to their own crystal, and are bonded to the other: 2 F of IrF₃ (from Ir to Mo) and 1 Ir of IrF₃ (from F to Mo).", "Alone, the slab of IrF₃ has rearranged, moving an atom of F by 1.9 Å. Its bare levels are that slab's, and the work is measured against it.", "The method joins the film to the table's slab again only where under 0.5 J/m² of work is left, so this joined cell is the search's own, and may not be the lowest. A lower one would have a higher work, and could have another line-up and dipole.", "The comparison with measurements had each search's own bare slabs and joined cell, so it doesn't test a work that is found this way."]}, "run_times": ["structure search with the learned potential PET-MAD and D3 (120 atoms): 612 s on 16 vCPUs (AMD EPYC).", "r²SCAN+rVV10 potentials and edges of a bulk crystal in our DFT code (8 atoms): 5 s on 16 vCPUs (AMD EPYC).", "HSE06 band edges of a bulk crystal in our DFT code (8 atoms): 9 s on 16 vCPUs (AMD EPYC).", "r²SCAN+rVV10 relaxation of a slab in our DFT code, 7 runs (48 to 120 atoms): 116 to 2,050 s each on 16 vCPUs (Intel Xeon).", "r²SCAN+rVV10 single point of a slab in our DFT code, 7 runs (48 to 120 atoms): 86 to 939 s each on 16 vCPUs (Intel Xeon).", "r²SCAN+rVV10 single point of the table's slab in our DFT code (72 atoms): 110 s on 16 vCPUs (Intel Xeon).", "HSE06 band edges of IrF₃, at listed points and over the zone, in our DFT code (8 atoms): 14 s on 16 vCPUs (Intel Xeon)."]}